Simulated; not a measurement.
{"film": "amorphous In–Ga–Zn oxide (In:Ga:Zn = 1:4:1)", "defect": "one H in an oxygen vacancy", "series": "Single H atoms in oxygen vacancies in amorphous In–Ga–Zn oxide (In:Ga:Zn = 1:4:1), from site to site", "method": "Plane-wave PAW DFT in our DFT code, at the one k-point (¼, ¼, ¼) and at the film's own fixed lattice. r²SCAN found the structures, with the middle of a smooth cutoff at 330 eV in the searches and then at 540 eV. HSE06, DD-PBE0 and HISS are single points at those structures, at 510 eV. DD-PBE0 has 1/ε∞ = 0.294 of exact exchange, by the film's calculated ε∞, and HISS is a double range-separated hybrid. An even number of electrons was relaxed without spin, and then tested for a lower magnetic state in r²SCAN, but in the hybrids only at saddles with a narrow gap. \"HSE06, relaxed\" is no single point, but has each structure converged again in HSE06. At each charge DFT relaxed starting structures about the site, and for a full shell that stayed there a learned potential proposed more. The lowest form at the site was taken, which needn't be the lowest in the cell. Where hops were searched, it then settled, step by step, into any lower minimum that it reaches with its electrons kept, either over less than 0.2 eV or, if that minimum is no hop away, by a way no higher than its lowest hop. Values are for the settled form unless they say otherwise. Only forms with the H on metal were searched, and a hydroxyl beside trapped electrons may lie lower. Further electrons count as the defect's if a metal within 4.2 Å of the H has a good share of them, so their trap may be a new bond beside it. Some starts at −1 moved metals or an O by 1 to 3 Å to make room for one, and how fast such a form arises is unknown. The learned potential followed up only the first round of those starts, and only where that gave a new or lower form. A hop moves an O or H by over 1.5 Å to another site, or changes what an H is bonded to. It keeps any trapped electrons at every minimum and saddle on its way, and in r²SCAN has a barrier back of at least 0.15 eV. Its barrier is r²SCAN's highest saddle over the start, with no zero-point energy or correction for images. Where it has several, those within 0.1 eV of that one were tested too, and some lower ones, as where its prefactor is large. Its rate adds the waiting time over any of them that lengthens the wait by a quarter or more in some method. An untested one may still be the slowest. A rate is along that one way, and counts no time in any minimum but the start. A hop's end may fall further. A single hop may be undone, so these aren't the activation energies of diffusion. Climbing-image nudged elastic bands (NEBs) ran towards the likeliest neighbouring minima. A saddle was sought at each hump, and any that converged was relaxed down both sides, until saddles, or NEBs with no hump, joined the two ends, or a few rounds had run. The lowest hops found are given, with each sort of end in turn. Rates are from harmonic transition-state theory with quantum modes and no thermal expansion, times Skodje and Truhlar's tunnelling factor for a parabolic barrier. A prefactor is one saddle's rate divided by exp(−barrier/kT), so it includes the zero-point energy, which the barrier leaves out. Every method's rate has r²SCAN's prefactor, in which any other mode within 15 cm⁻¹ of zero counts as 15. The modes are the whole cell's, at the lower cutoff. Structures and charges are r²SCAN's. In, Ga and Zn count as bonded to O within 2.65, 2.35 and 2.5 Å, and to H within 2.45, 2.2 and 2.25. A bond to O is broken or made if it passes that by 0.15 Å on both sides. Coordinates are in Å from the O, the vacant site, the H or the middle of two H.", "film's_making": "The film is modelled by 8 cubic, periodic and stoichiometric cells of 174 atoms, with no surface and no hydrogen of their own. A learned potential cooled each from a melt, at 10 K/ps from 1,900 to 700 K, at no pressure. r²SCAN relaxed the cells to zero pressure, though a cube keeps a shear stress of about 1 GPa, and aged them: it put a vacancy (neutral, and +2) or a proton at each O, or a hydride beside each metal atom, relaxed, undid that and relaxed again, and kept any form that was over 0.04 eV lower with no O–O or metal–metal bond. A wider search can still find lower ones. A sputtered or ALD film isn't made so, and its structure may differ.", "known_errors": "At 34 sites r²SCAN's search was repeated with twice the effort and another seed. Of their 50 lowest barriers, 37 stayed within 0.05 eV. The rest moved by a median of 24%, and three several-fold, mostly as the defect began in another form. At the full cutoff and with opposite finite differences, 12 hops' r²SCAN prefactors moved by 0.08 of a decade (root mean square; 20%), but the harmonic approximation itself wasn't tested. Converged again in cells eight times as large, in r²SCAN at the lower cutoff, 61 barriers moved by 0.10 eV (root mean square; 12% of their mean), and most where the defect rearranges the film widely. Nine more had saddles whose filled level lay over r²SCAN's conduction edge or within 0.3 eV of it, and at least four of those ionised. Even with their electrons kept at the defect, the nine fell by 25% on average (17% in HSE06 at those structures), and two by over 75%. At the same structures, 31 r²SCAN barriers differed in VASP by 0.05 eV (root mean square; 6%). Against the RPA at the same structures, 36 barriers of defects with H were on average 12% lower in r²SCAN, and 7 to 8% in HSE06 and DD-PBE0, while HISS's scattered by 12%. For 24 of bare vacancies, the root mean square difference was 5% in HSE06 and DD-PBE0, 10% in r²SCAN and 14% in HISS.", "lab_check": "We found no measured barrier or rate that is known to be this defect's, so these values are unchecked. Models of films' anneals and transistors' drift that were built on like calculations have missed their tests against measurements.", "cell": {"atoms": "In12 Ga48 Zn12 O102", "side_Å": 12.87, "film's_density_g/cm³": 5.53}, "site": "cell 4, site 108 (Ga2Zn), an O that was chosen at random, apart from its cell's others, but its defect then led to a lower form of the cell, in which it needn't be a typical one", "charges": [{"charge": "+1", "start": {"vacant_O_site_in_the_perfect_film": {"its_metals_(and_how_many_O_each_has)": "Ga at 1.81 Å (4 O), Ga at 1.87 Å (5 O), Zn at 2.03 Å (5 O)", "Bader_charge_e": -1.31, "electron's_potential_energy_over_the_mean_at_O_eV": 0.39}, "hydrogen_is": "H on metal", "hydrogen": [{"nearest_O_Å": 2.522, "its_metals": "Ga at 1.58 Å (3 O), Ga at 2.11 Å (4 O)", "Bader_charge_e": -0.43}]}, "search": "36 relaxations at neighbouring places, 29 NEBs and 34 saddles", "hops": [{"hop": "from H on metal to a hydroxyl", "saddles_on_the_way": 1, "H_moves_Å": [2.23], "film's_change": {"furthest_move": "Ga by 0.78 Å", "move_over_0.5_Å": "1 Ga", "bonds_broken": "3 Ga–O"}, "saddle": {"its_unstable_mode_moves_most": "H", "hydrogen": [{"nearest_O_Å": 1.316, "next_O_Å": 2.65, "between_those_O_Å": 3.4, "nearest_O's_metals": "Ga at 1.81 Å (4 O), Ga at 1.85 Å (4 O)", "its_metals": "Ga at 1.73 Å (3 O)", "Bader_charge_e": 0.06}], "atoms_within_3.5_Å_of_the_moving_H_xyz": "H 0.00 0.00 0.00; O 0.55 -0.98 0.69; Ga -0.84 0.29 -1.49; Ga 2.21 -0.26 0.59; Ga 0.44 2.20 0.91; O -2.43 -0.55 -0.90; O 0.13 -1.02 -2.53; O 2.14 1.60 0.60; Ga -0.39 -2.49 1.20; O -2.18 0.75 1.71; O 0.11 1.63 2.67; O 3.01 -0.81 -0.97; Ga -0.92 0.14 3.15; O -1.48 -1.65 2.47; O -1.06 3.14 0.43; Ga 1.93 -1.44 -2.38", "imaginary_wavenumber_cm⁻¹": 1163}, "end": {"hydrogen_is": "a hydroxyl", "hydrogen": [{"nearest_O_Å": 0.978, "next_O_Å": 2.71, "between_those_O_Å": 3.54, "nearest_O's_metals": "Ga at 1.88 Å (4 O), Ga at 1.90 Å (4 O)", "Bader_charge_e": 0.54}], "trapped_electrons": {"in_a_bond_whose_level_is_mixed_with_r²SCAN's_highest_valence_state,_or_lies_under_it": "Ga with 3 O (and gains 0.73 e), Ga with 3 O (and gains 0.54 e)", "closest_of_those_metals": "Ga–Ga at 2.65 Å, against 3.40 in the perfect film"}}, "end_over_the_start_eV": {"r²SCAN": 0.7, "HSE06": 0.55, "DD-PBE0": 0.52, "HISS": 0.46, "HSE06, relaxed": 0.54}, "barrier_eV": {"r²SCAN": 1.27, "HSE06": 1.31, "DD-PBE0": 1.36, "HISS": 1.49, "HSE06, relaxed": 1.31}, "barrier's_range_across_methods": {"eV": 0.21, "percent_of_their_mean": 16}, "repeats": [{"method": "r²SCAN in VASP 6.6.1, with its usual PAW potentials (In_d, Ga_d, Zn, O and H), at 600 eV and at the same k-point and structures. Where a filled level lies within 0.5 eV of the conduction edge, the lower of a singlet and a triplet is taken. A charged cell's PBEsol start warns of BRMIX, as it begins from neutral atoms.", "barrier_eV": 1.26}], "zero-point_change_eV": -0.06, "rates": {"100 °C": {"prefactor_THz": 150.0, "log10_of_the_rate_per_second": {"r²SCAN": -3.0, "HSE06": -3.6, "DD-PBE0": -4.2, "HISS": -5.9, "HSE06, relaxed": -3.6}, "range_in_decades": 2.9, "H's_rate_over_D's": 3.2}, "250 °C": {"prefactor_THz": 62.0, "log10_of_the_rate_per_second": {"r²SCAN": 1.5, "HSE06": 1.1, "DD-PBE0": 0.7, "HISS": -0.5, "HSE06, relaxed": 1.1}, "range_in_decades": 2.1, "H's_rate_over_D's": 2.1}, "400 °C": {"prefactor_THz": 43.0, "log10_of_the_rate_per_second": {"r²SCAN": 4.1, "HSE06": 3.8, "DD-PBE0": 3.5, "HISS": 2.5, "HSE06, relaxed": 3.8}, "range_in_decades": 1.6, "H's_rate_over_D's": 1.8}}}, {"hop": "from H on metal to a hydroxyl", "saddles_on_the_way": 1, "H_moves_Å": [2.52], "film's_change": {"furthest_move": "Ga by 0.86 Å", "move_over_0.5_Å": "1 Ga", "bonds_broken": "1 Ga–O"}, "saddle": {"its_unstable_mode_moves_most": "H", "hydrogen": [{"nearest_O_Å": 1.257, "next_O_Å": 2.69, "between_those_O_Å": 3.75, "nearest_O's_metals": "Ga at 1.84 Å (4 O), Ga at 1.99 Å (5 O)", "Bader_charge_e": 0.18}], "atoms_within_3.5_Å_of_the_moving_H_xyz": "H 0.00 0.00 0.00; O -0.18 0.91 0.84; Ga 0.00 -1.67 -0.85; Ga 1.36 0.27 1.63; Ga -1.89 0.46 1.75; O -0.82 -0.78 -2.44; O -2.74 0.46 0.02; Zn 0.43 0.60 -2.74; O -1.40 -1.23 2.35; O -1.59 -2.54 -0.24; O -0.34 2.30 -2.05; O 2.96 -0.44 1.21; Ga -3.02 -1.36 -0.44; O 1.24 -2.95 1.10; O 0.92 -0.31 3.34", "imaginary_wavenumber_cm⁻¹": 1267}, "end": {"hydrogen_is": "a hydroxyl", "hydrogen": [{"nearest_O_Å": 0.983, "next_O_Å": 1.96, "between_those_O_Å": 2.89, "nearest_O's_metals": "Ga at 2.03 Å (3 O), Ga at 2.07 Å (5 O), Ga at 2.09 Å (5 O)", "Bader_charge_e": 0.62}], "trapped_electrons": {"in_a_bond_whose_level_is_mixed_with_r²SCAN's_highest_valence_state,_or_lies_under_it": "Ga with 3 O (and gains 0.61 e), Ga with 3 O (and gains 0.62 e)", "closest_of_those_metals": "Ga–Ga at 2.51 Å, against 3.40 in the perfect film"}}, "end_over_the_start_eV": {"r²SCAN": 0.17, "HSE06": 0.1, "DD-PBE0": 0.12, "HISS": 0.16, "HSE06, relaxed": 0.1}, "barrier_eV": {"r²SCAN": 1.54, "HSE06": 1.62, "DD-PBE0": 1.7, "HISS": 1.89, "HSE06, relaxed": 1.62}, "barrier's_range_across_methods": {"eV": 0.36, "percent_of_their_mean": 21}, "zero-point_change_eV": -0.1, "rates": {"100 °C": {"prefactor_THz": 2100.0, "log10_of_the_rate_per_second": {"r²SCAN": -5.4, "HSE06": -6.5, "DD-PBE0": -7.6, "HISS": -10.3, "HSE06, relaxed": -6.6}, "range_in_decades": 4.8, "H's_rate_over_D's": 4.0}, "250 °C": {"prefactor_THz": 590.0, "log10_of_the_rate_per_second": {"r²SCAN": 0.0, "HSE06": -0.8, "DD-PBE0": -1.6, "HISS": -3.5, "HSE06, relaxed": -0.8}, "range_in_decades": 3.4, "H's_rate_over_D's": 2.2}, "400 °C": {"prefactor_THz": 370.0, "log10_of_the_rate_per_second": {"r²SCAN": 3.1, "HSE06": 2.4, "DD-PBE0": 1.9, "HISS": 0.4, "HSE06, relaxed": 2.4}, "range_in_decades": 2.7, "H's_rate_over_D's": 1.8}}}, {"hop": "H moves among the metals", "saddles_on_the_way": 1, "H_moves_Å": [4.11], "film's_change": {"furthest_move": "Ga by 1.10 Å", "move_over_0.5_Å": "1 Ga"}, "saddle": {"its_unstable_mode_moves_most": "H", "hydrogen": [{"nearest_O_Å": 2.344, "its_metals": "Ga at 1.61 Å (3 O)", "Bader_charge_e": -0.4}], "atoms_within_3.5_Å_of_the_moving_H_xyz": "H 0.00 0.00 0.00; Ga -0.58 -0.28 1.48; O -1.33 1.47 1.25; O -0.35 -1.58 -1.71; O 0.69 -1.69 1.52; Ga -0.06 -2.44 -0.10; Zn 0.17 2.46 0.56; O -2.08 0.76 -1.72; Ga -2.67 1.25 -0.07; Zn 1.12 -0.72 -2.67; O 2.07 2.39 0.09; Ga -2.03 -1.03 -2.27; O 1.44 1.23 -2.69; O 3.25 -0.76 0.24; O -1.70 -2.83 0.65; O -1.77 -0.75 2.78; Ga 2.51 -1.77 1.58; O -0.09 3.20 -1.34", "imaginary_wavenumber_cm⁻¹": 286}, "end": {"hydrogen_is": "H on metal", "hydrogen": [{"nearest_O_Å": 2.394, "its_metals": "Ga at 1.58 Å (3 O)", "Bader_charge_e": -0.46}]}, "end_over_the_start_eV": {"r²SCAN": 1.99, "HSE06": 1.95, "DD-PBE0": 1.92, "HISS": 1.93, "HSE06, relaxed": 1.94}, "barrier_eV": {"r²SCAN": 2.91, "HSE06": 2.94, "DD-PBE0": 2.95, "HISS": 3.06, "HSE06, relaxed": 2.94}, "barrier's_range_across_methods": {"eV": 0.15, "percent_of_their_mean": 5}, "zero-point_change_eV": 0.0, "rates": {"100 °C": {"prefactor_THz": 3.8, "log10_of_the_rate_per_second": {"r²SCAN": -26.7, "HSE06": -27.1, "DD-PBE0": -27.2, "HISS": -28.7, "HSE06, relaxed": -27.2}, "range_in_decades": 2.0, "H's_rate_over_D's": 1.3}, "250 °C": {"prefactor_THz": 4.0, "log10_of_the_rate_per_second": {"r²SCAN": -15.4, "HSE06": -15.7, "DD-PBE0": -15.8, "HISS": -16.9, "HSE06, relaxed": -15.7}, "range_in_decades": 1.4, "H's_rate_over_D's": 1.2}, "400 °C": {"prefactor_THz": 4.1, "log10_of_the_rate_per_second": {"r²SCAN": -9.2, "HSE06": -9.4, "DD-PBE0": -9.5, "HISS": -10.3, "HSE06, relaxed": -9.4}, "range_in_decades": 1.1, "H's_rate_over_D's": 1.2}}}]}], "note_on_the_runs": "A run of rough relaxations has up to four, with the time of all and the steps of the longest.", "run_times": ["rough r²SCAN relaxations of a search, in our DFT code, 9 runs (174 atoms): 434 to 1,410 s each on 4 vCPUs (AMD EPYC, Intel Xeon).", "rough r²SCAN bands, with their saddles and descents, in our DFT code, 17 runs (174 atoms): 365 to 5,463 s each on 4 vCPUs (AMD EPYC, Intel Xeon).", "rough r²SCAN bands, with their saddles and descents, in our DFT code, 12 runs (174 atoms): 552 to 1,820 s each on 8 vCPUs (AMD EPYC, AMD EPYC 9755, Intel Xeon).", "r²SCAN saddle search and single point, in our DFT code, 3 runs (174 atoms): 15 to 21 s each on one H100.", "single points in HSE06, DD-PBE0, HISS, with the search for lower states, in our DFT code, 6 runs (174 atoms): 39 to 73 s each on one H100.", "HSE06 saddle search and single point, in our DFT code, 3 runs (174 atoms): 30 to 32 s each on one H100.", "r²SCAN relaxation and single point, in our DFT code, 3 runs (174 atoms): 13 to 16 s each on one H100.", "HSE06 relaxation and single point, in our DFT code, 3 runs (174 atoms): 23 to 57 s each on one H100.", "the whole cell's rough r²SCAN force constants, by finite differences, in our DFT code, 4 runs (174 atoms): 185 to 209 s each on one H100."]}